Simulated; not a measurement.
{"formula": "Y5Ge3O", "space_group": "P6_3/mcm", "property": "orbital make-up of the electronic states", "method": {"name": "r²SCAN, with Löwdin's projections of the states", "program": "our DFT code", "known_error": "In our tests on 61 crystals, our DFT code and VASP agreed within 0.05 eV on a centre and 1 point on a share nine times in ten, but another choice of orbitals often changes a share by 10 to 60% of itself, and typically moves a centre by 0.1 eV, or by 0.3 for an early metal's d and 0.7 for a metal's p."}, "notes": ["Our DFT code projects the states on free atoms' orbitals, made orthogonal by Löwdin's method, and our own script averages over energy, so counts and shares are approximate.", "A shell's centre is the mean energy of the middle 80% of its filled states, over all its element's atoms, and its marks are the means around their 10% and 90% points. Its count includes its share of the bonds, so a formally empty shell has one too.", "What a shell has below the lowest energy that is counted, as in the 2s bands of N, O and F, is left out, so its count can be short.", "Energies are from the Fermi level, and states are counted down to −12 eV, or −17 for Ge 4s. A shell may have gaps between its marks, so its centre is a mean and needn't be a level. Weight in a distant band can pull a mark far out, and the centre too.", "Densities of states are of both spins, and are converged to about 5%, except beside narrow peaks and in dips. Those at the Fermi level are averaged over about 0.1 eV, so beside a steep edge they take in its tail.", "The rest of the states lies in shells that aren't named, such as most elements' outer s, or in no orbital, as between the atoms. Most metals' empty p shells aren't projected on, so their neighbours' counts and shares take in part of that weight.", "The d shell of Y is wide enough to take in part of the neighbours' states, so its weight in the filled states and at the Fermi level can be too high."], "structure": {"cell": {"a": 8.433, "c": 6.286}, "sites": [["Y", "4d", "1/3", "2/3", 0], ["Y", "6g", 0.2306, 0, 0.25], ["Ge", "6g", 0.6024, 0, 0.25], ["O", "2b", 0, 0, 0]], "relaxed_in": "r²SCAN", "starting_structure": "a guess, made by putting other elements into another crystal's structure, and relaxing or resizing it with learned potentials"}, "values": {"filled_shells": {"Y 4d": {"electrons_per_atom": 1.9, "centre_eV": -2.59, "lower_mark_eV": -7.3, "upper_mark_eV": -0.6}, "Ge 4s": {"electrons_per_atom": 1.3, "centre_eV": -8.49, "lower_mark_eV": -9.2, "upper_mark_eV": -6.9}, "Ge 4p": {"electrons_per_atom": 3.2, "centre_eV": -2.24, "lower_mark_eV": -3.6, "upper_mark_eV": -1.1}, "O 2p": {"electrons_per_atom": 4.9, "centre_eV": -5.53, "lower_mark_eV": -6.0, "upper_mark_eV": -4.4}}, "states_at_the_fermi_level_per_eV_per_atom": 0.34, "mean_states_per_eV_per_atom_in_ranges_from_the_fermi_level": {"−1.5 to 0 eV": 0.44, "−0.3 to 0 eV": 0.3, "0 to 0.3 eV": 0.47, "0 to 1.5 eV": 0.57}, "shares_at_the_fermi_level_percent": {"Y 4d": 89, "Ge 4p": 5, "O 2p": 1, "the rest": 5}, "states_at_the_fermi_level_per_eV_per_atom_of_its_element": {"Y 4d": 0.54, "Ge 4s": 0.003, "Ge 4p": 0.046, "O 2p": 0.032}}, "ground_state": {"method": "r²SCAN", "program": "our DFT code", "energy_above_hull_meV_per_atom": 7, "magnetic_order": "none"}, "notes_on_the_results": {"notes": ["Within 1.5 eV of the Fermi level the density of states, per eV and atom and averaged over about 0.1 eV, is highest (1.15) at −1.15 eV. It stays above half of that from −1.48 to −0.98 eV. Within 1.5 eV of the Fermi level it is lowest (0.058) at −0.60 eV."]}, "run_times": {"this_property": ["Our DFT code, r²SCAN single point with density of states (18 atoms, 150 k-points, 891-point k-mesh for the density of states): 36 s on 16 vCPUs (AMD EPYC)."]}}